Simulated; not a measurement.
{"series": "A film of polar (Pca2₁) Hf₀.₅Zr₀.₅O₂ (001), 8 cation planes thick, at the polar bulk's lattice, between Pt(110) electrodes, polarised upwards, with one O vacancy", "what_changes": "the defect's depth, from the bottom", "about": "These values are gathered from the members' own records, and the series may have further members that aren't given here. A pair of members is compared in the methods that have both. The methods disagree on it if two put it in opposite orders, each by more than any stated margin, and it's otherwise too close to tell if one is within that margin. Signs are counted likewise. A percentage is null where the mean size is within the margin. Agreement between methods doesn't show that they're right.", "quantities": [{"quantity": "the energy to make the defect, in eV, against half of O₂", "methods_and_checks": ["Each is a shorted, periodic stack at 0 K, relaxed in r²SCAN+rVV10 in VASP from one domain, with interfaces that the learned potential PET-MAD proposed. The other methods are single points on that structure. The electrodes are strained onto the film, by amounts and in cells that can differ between members. An alloy is one ordered arrangement. A stack with an electrode of pure Fe, Co or Ni has collinear spin, and any other has no spin, even if it's magnetic. A defect can trade electrons with the electrodes, and a charged one is then a sheet of charge, which can cost more than a dilute one would. These energies have no measured values to be checked against. Faces of nearly the same energy can have very different barriers, and the search can miss a lower one. Between HfO₂, Hf₀.₅Zr₀.₅O₂ and ZrO₂ on one electrode, beyond the usual shift between those films, 30% of the barriers differed by over 0.25 eV (14% of their mean), and the worst by 2.5 eV, which can reverse the change on switching. So such a difference may come from the face that was found, and not from the film or electrode."], "members": [{"member": "in the outermost layer at the bottom face", "note": "There is one in 79 Å², and the emptied site is -1.3 Å above the bottom cation plane. It has doubts on a distorted electrode.", "r²SCAN+rVV10": 2.66, "PBEsol": 2.49, "LDA": 2.93, "RPBE": 1.89}, {"member": "in the outermost layer at the top face", "note": "There is one in 79 Å², and the emptied site is 18.0 Å above the bottom cation plane. It has doubts on a distorted electrode and a change in the film itself.", "r²SCAN+rVV10": 3.08, "PBEsol": 2.73, "LDA": 3.08, "RPBE": 2.42}], "agreement": {"margin": 0.05, "all methods": {"on_each_member's_sign": {"agree": 2, "disagree": 0}, "on_each_pair's_order": {"agree": 1, "disagree": 0}}, "PBEsol against r²SCAN+rVV10": {"on_each_member's_sign": {"agree": 2, "disagree": 0}, "on_each_pair's_order": {"agree": 1, "disagree": 0}, "mean_difference": -0.26, "mean_absolute_difference_as_percent_of_the_mean_size": 9.1, "mean_absolute_difference_in_changes_between_members_as_percent_of_their_mean_size": 42.9}, "LDA against r²SCAN+rVV10": {"on_each_member's_sign": {"agree": 2, "disagree": 0}, "on_each_pair's_order": {"agree": 1, "disagree": 0}, "mean_difference": 0.135, "mean_absolute_difference_as_percent_of_the_mean_size": 4.7, "mean_absolute_difference_in_changes_between_members_as_percent_of_their_mean_size": 64.3}, "RPBE against r²SCAN+rVV10": {"on_each_member's_sign": {"agree": 2, "disagree": 0}, "on_each_pair's_order": {"agree": 1, "disagree": 0}, "mean_difference": -0.715, "mean_absolute_difference_as_percent_of_the_mean_size": 24.9, "mean_absolute_difference_in_changes_between_members_as_percent_of_their_mean_size": 26.2}}}]}